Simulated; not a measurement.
{"series": "Vacancies, alone or with a guest, diffusing along the coincidence interface of Al3Sc(111) with N-terminated wurtzite AlN(000-1)", "what_changes": "the moving element", "about": "These values are gathered from the members' own records, and the series may have further members that aren't given here. A pair of members is compared in the methods that have both. The methods disagree on it if two put it in opposite orders, each by more than any stated margin, and it's otherwise too close to tell if one is within that margin. Signs are counted likewise. A percentage is null where the mean size is within the margin. Agreement between methods doesn't show that they're right.", "quantities": [{"quantity": "migration barrier in the easiest direction, in eV", "methods_and_checks": ["r²SCAN forms and saddles in the DFT code, from a learned potential's search, with the other methods as single points on those structures, scaled to their own lattices. They're at 0 K, with one defect in a small periodic cell. Each migration barrier counts from the lowest state in its own cell, so an interface that binds the mover can have a higher one than the crystal and still carry more. A migration barrier leaves out the cost of forming the defect. Antisites weren't sought beside a guest, while one of the host's own defects stands for any small group that was found with that atom less or more. Guests weren't tried inside the liner or cap. This sort missed its lab check, of activation energies along wires' interfaces. Differences between liners or caps were off by 0.39 eV, or 128% of their measured size. Real liners and caps are often amorphous, and ours are crystals. Unlike atoms of the wire have changed places beside the clean interface, so some may lie on the other element's sites. Sites here are named by their atoms in the clean cell. So a guest or vacancy in such an atom's place is really on the other sublattice, and its binding includes that antisite's removal, while the other element in its place restores the crystal's order."], "members": [{"member": "the Al vacancy", "r²SCAN": 0.93, "PBEsol": 0.94, "RPBE": 0.77}, {"member": "S in place of Al, with one Al vacancy", "r²SCAN": 2.16, "PBEsol": 2.09, "RPBE": 1.82}, {"member": "Cl in place of Al, with one Al vacancy", "r²SCAN": 1.98, "PBEsol": 2.02, "RPBE": 1.82}, {"member": "the Sc vacancy", "r²SCAN": 2.75, "PBEsol": 2.67, "RPBE": 2.42}], "agreement": {"margin": 0.05, "all methods": {"on_each_member's_sign": {"agree": 4, "disagree": 0}, "on_each_pair's_order": {"agree": 5, "disagree": 0, "too_close_to_tell": 1}}, "PBEsol against r²SCAN": {"on_each_member's_sign": {"agree": 4, "disagree": 0}, "on_each_pair's_order": {"agree": 6, "disagree": 0}, "mean_difference": -0.025, "mean_absolute_difference_as_percent_of_the_mean_size": 2.6, "mean_absolute_difference_in_changes_between_members_as_percent_of_their_mean_size": 7.8}, "RPBE against r²SCAN": {"on_each_member's_sign": {"agree": 4, "disagree": 0}, "on_each_pair's_order": {"agree": 5, "disagree": 0, "too_close_to_tell": 1}, "mean_difference": -0.248, "mean_absolute_difference_as_percent_of_the_mean_size": 12.7, "mean_absolute_difference_in_changes_between_members_as_percent_of_their_mean_size": 12.6}}}, {"quantity": "segregation energy of the lowest state, in eV (negative where it's bound)", "methods_and_checks": ["r²SCAN forms and saddles in the DFT code, from a learned potential's search, with the other methods as single points on those structures, scaled to their own lattices. They're at 0 K, with one defect in a small periodic cell. Each migration barrier counts from the lowest state in its own cell, so an interface that binds the mover can have a higher one than the crystal and still carry more. A migration barrier leaves out the cost of forming the defect. Antisites weren't sought beside a guest, while one of the host's own defects stands for any small group that was found with that atom less or more. Guests weren't tried inside the liner or cap. This sort missed its lab check, of activation energies along wires' interfaces. Differences between liners or caps were off by 0.39 eV, or 128% of their measured size. Real liners and caps are often amorphous, and ours are crystals. Unlike atoms of the wire have changed places beside the clean interface, so some may lie on the other element's sites. Sites here are named by their atoms in the clean cell. So a guest or vacancy in such an atom's place is really on the other sublattice, and its binding includes that antisite's removal, while the other element in its place restores the crystal's order."], "members": [{"member": "the Al vacancy", "r²SCAN": -0.74, "PBEsol": -0.76, "RPBE": -0.61}, {"member": "S in place of Al, with one Al vacancy", "r²SCAN": -2.54, "PBEsol": -2.18, "RPBE": -2.09}, {"member": "Cl in place of Al, with one Al vacancy", "r²SCAN": -2.51, "PBEsol": -2.23, "RPBE": -2.13}, {"member": "the Sc vacancy", "r²SCAN": -0.82, "PBEsol": -0.87, "RPBE": -0.69}], "agreement": {"margin": 0.05, "all methods": {"on_each_member's_sign": {"agree": 4, "disagree": 0}, "on_each_pair's_order": {"agree": 5, "disagree": 0, "too_close_to_tell": 1}}, "PBEsol against r²SCAN": {"on_each_member's_sign": {"agree": 4, "disagree": 0}, "on_each_pair's_order": {"agree": 5, "disagree": 0, "too_close_to_tell": 1}, "mean_difference": 0.142, "mean_absolute_difference_as_percent_of_the_mean_size": 10.7, "mean_absolute_difference_in_changes_between_members_as_percent_of_their_mean_size": 21.6}, "RPBE against r²SCAN": {"on_each_member's_sign": {"agree": 4, "disagree": 0}, "on_each_pair's_order": {"agree": 5, "disagree": 0, "too_close_to_tell": 1}, "mean_difference": 0.273, "mean_absolute_difference_as_percent_of_the_mean_size": 16.5, "mean_absolute_difference_in_changes_between_members_as_percent_of_their_mean_size": 17.1}}}, {"quantity": "migration barrier in the easiest direction less the perfect crystal's, in eV", "methods_and_checks": ["r²SCAN forms and saddles in the DFT code, from a learned potential's search, with the other methods as single points on those structures, scaled to their own lattices. They're at 0 K, with one defect in a small periodic cell. Each migration barrier counts from the lowest state in its own cell, so an interface that binds the mover can have a higher one than the crystal and still carry more. A migration barrier leaves out the cost of forming the defect. Antisites weren't sought beside a guest, while one of the host's own defects stands for any small group that was found with that atom less or more. Guests weren't tried inside the liner or cap. This sort missed its lab check, of activation energies along wires' interfaces. Differences between liners or caps were off by 0.39 eV, or 128% of their measured size. Real liners and caps are often amorphous, and ours are crystals. Unlike atoms of the wire have changed places beside the clean interface, so some may lie on the other element's sites. Sites here are named by their atoms in the clean cell. So a guest or vacancy in such an atom's place is really on the other sublattice, and its binding includes that antisite's removal, while the other element in its place restores the crystal's order."], "members": [{"member": "the Al vacancy", "r²SCAN": -0.13, "PBEsol": -0.05, "RPBE": -0.13}, {"member": "S in place of Al, with one Al vacancy", "r²SCAN": 0.76, "PBEsol": 0.74, "RPBE": 0.59}, {"member": "Cl in place of Al, with one Al vacancy", "r²SCAN": 0.38, "PBEsol": 0.51, "RPBE": 0.41}, {"member": "the Sc vacancy", "r²SCAN": -1.12, "PBEsol": -0.85, "RPBE": -0.81}], "agreement": {"margin": 0.05, "all methods": {"on_each_member's_sign": {"agree": 3, "disagree": 0, "too_close_to_tell": 1}, "on_each_pair's_order": {"agree": 6, "disagree": 0}}, "PBEsol against r²SCAN": {"on_each_member's_sign": {"agree": 3, "disagree": 0, "too_close_to_tell": 1}, "on_each_pair's_order": {"agree": 6, "disagree": 0}, "mean_difference": 0.115, "mean_absolute_difference_as_percent_of_the_mean_size": 20.9, "mean_absolute_difference_in_changes_between_members_as_percent_of_their_mean_size": 15.0}, "RPBE against r²SCAN": {"on_each_member's_sign": {"agree": 4, "disagree": 0}, "on_each_pair's_order": {"agree": 6, "disagree": 0}, "mean_difference": 0.0425, "mean_absolute_difference_as_percent_of_the_mean_size": 21.3, "mean_absolute_difference_in_changes_between_members_as_percent_of_their_mean_size": 23.9}}}, {"quantity": "activation energy of that mover's dilute flux in the easiest direction less the perfect crystal's, in eV (with the segregation energy counted)", "methods_and_checks": ["r²SCAN forms and saddles in the DFT code, from a learned potential's search, with the other methods as single points on those structures, scaled to their own lattices. They're at 0 K, with one defect in a small periodic cell. Each migration barrier counts from the lowest state in its own cell, so an interface that binds the mover can have a higher one than the crystal and still carry more. A migration barrier leaves out the cost of forming the defect. Antisites weren't sought beside a guest, while one of the host's own defects stands for any small group that was found with that atom less or more. Guests weren't tried inside the liner or cap. This sort missed its lab check, of activation energies along wires' interfaces. Differences between liners or caps were off by 0.39 eV, or 128% of their measured size. Real liners and caps are often amorphous, and ours are crystals. Unlike atoms of the wire have changed places beside the clean interface, so some may lie on the other element's sites. Sites here are named by their atoms in the clean cell. So a guest or vacancy in such an atom's place is really on the other sublattice, and its binding includes that antisite's removal, while the other element in its place restores the crystal's order."], "members": [{"member": "the Al vacancy", "r²SCAN": -0.87, "PBEsol": -0.81, "RPBE": -0.75}, {"member": "S in place of Al, with one Al vacancy", "r²SCAN": -1.78, "PBEsol": -1.43, "RPBE": -1.49}, {"member": "Cl in place of Al, with one Al vacancy", "r²SCAN": -2.13, "PBEsol": -1.72, "RPBE": -1.72}, {"member": "the Sc vacancy", "r²SCAN": -1.94, "PBEsol": -1.72, "RPBE": -1.5}], "agreement": {"margin": 0.05, "all methods": {"on_each_member's_sign": {"agree": 4, "disagree": 0}, "on_each_pair's_order": {"agree": 4, "disagree": 0, "too_close_to_tell": 2}}, "PBEsol against r²SCAN": {"on_each_member's_sign": {"agree": 4, "disagree": 0}, "on_each_pair's_order": {"agree": 5, "disagree": 0, "too_close_to_tell": 1}, "mean_difference": 0.26, "mean_absolute_difference_as_percent_of_the_mean_size": 15.5, "mean_absolute_difference_in_changes_between_members_as_percent_of_their_mean_size": 29.9}, "RPBE against r²SCAN": {"on_each_member's_sign": {"agree": 4, "disagree": 0}, "on_each_pair's_order": {"agree": 5, "disagree": 0, "too_close_to_tell": 1}, "mean_difference": 0.315, "mean_absolute_difference_as_percent_of_the_mean_size": 18.7, "mean_absolute_difference_in_changes_between_members_as_percent_of_their_mean_size": 27.4}}}]}